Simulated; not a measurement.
{"title": "Diffusion of N through Pt, as an interstitial", "series": ["Light impurities in Pt, between the sites", "N in elemental metals, between the sites"], "method": "Plane-wave PAW DFT in VASP 6.6.1, in a neutral periodic cell of the ideal crystal, of fixed size, with no spin–orbit coupling. The supercells have no spin, though PBEsol tested the guest's main structures for a moment. The learned potentials PET-OMat-S 1.0 and PET-MAD-S 1.6 proposed structures and shaped the optimiser's steps, and give none of the values. r²SCAN relaxed them with quicker settings: a coarse 2×2×2 k-mesh, a smearing of 0.2 eV, a cutoff of 400 eV, and softer PAW datasets, some with fewer semicore shells. Those also gave the guest's force constants, by central differences with the host held still. Its final energies are single points at 500 eV, with the recommended or harder datasets, on a 5×5×5 mesh in the coarse mesh's density (Harris's energy), extrapolated from a smearing of 0.1 eV to none. For those each structure was given any symmetry that it had within 0.1 Å, and stretched to those datasets' lattice, which was relaxed at 800 eV. r²SCAN+rVV10, PBEsol and RPBE gave single points at those structures on the coarse mesh, stretched to each one's own lattice (for r²SCAN+rVV10 only to first order, by the pressure), and take r²SCAN's correction for the mesh and its force constants. Each relaxed its own gases and elements.", "search": "Between them the potentials found 7 forms and tried 40 paths. r²SCAN's runs on those that could matter numbered 5 for single points, 1 for relaxations and 1 for searches for saddles. Each new saddle that converged was followed down to its ends. Twenty random cases were searched again, harder and from another seed but with the same potentials. They gave no path that was over 0.02 eV (1%) lower. The guest may push out a host atom that stays near, but the crystal has no other defect. In a real film, grain boundaries are often much faster than the lattice.", "definitions": "A migration barrier is the highest saddle of the lowest path found on which the guest can travel without end in those directions, over its lowest form. Directions are on the conventional cell's three axes. The diffusivity is a lone interstitial's, from harmonic transition-state theory for each hop found, summed over the crystal's network of them. It counts only the guest's own vibrations, and leaves out the host's, tunnelling, recrossing, expansion, melting and changes of phase. The theory fails where a barrier is under a few kT, and an error of 0.1 eV is 0.75 decades at 400 °C. The activation energy and D₀ are those of the tangent to ln D against 1/kT. The permeability is the interstitials' steady flux times a film's thickness, with 1 bar of each named gas on one side and no guest on the other. It assumes a dilute solution, surfaces in equilibrium with the gases, and that no compound of the guest forms, so under a reactive gas it's only a coefficient, to be scaled down to the guest's real activity. A relaxation volume is the defect's swelling of the crystal at a fixed shape: the rise in the cell's pressure times its volume, over the bulk modulus for an even scaling of the perfect crystal. A free crystal's can differ much where the crystal is anisotropic or its atoms shift under pressure, and a small one even in sign. The strain energy is roughly what the even swelling would release, and hasn't been taken off.", "known_errors": "The main method was set against measurements of B, C, N or O in metals, few of which are the metals of chips: 17 activation energies were off by 11% on average (0.16 eV, at worst 0.59, and 8 too high), and their changes between hosts by 43%, with the right sign in 26 of the 27 large ones; 14 diffusivities were off by 1.3 decades on average (at worst 2.8, and 2 too high). That missed our marks for the diffusivities. Any other quantity here is unchecked. In tests, a still finer mesh moved barriers by up to 0.04 eV (3%) in eight cases, harder datasets at 600 eV by up to 0.01 eV (1%) in six, and a self-consistent density by as much in five. The fine mesh's own correction can be 0.2 eV (about 10%), so the path that the coarse one chose may not be quite the lowest. The cell's size wasn't tested. Relaxation volumes come from the coarse mesh, and were up to 12% off for five interstitials, and probably about 20% for copper's vacancy, though one doubtful test gave 50%. A hop that seemed to lie well under the highest had only one single point, which can miss its top.", "doubts": ["In tests with spin in another program, r²SCAN gave this crystal moments, alone or around a vacancy, which are probably an error of that functional. These runs leave them out."], "host": {"name": "Pt", "structure": "face-centred cubic", "space_group": "Fm-3m (225)", "r²SCAN lattice constants, Å": [3.944, 3.944, 3.944], "r²SCAN bulk modulus, under a uniform stretch with no relaxation, GPa": 271, "supercell": "108 sites, about 12 Å or more from their images"}, "values": {"migration barrier in all three dimensions, eV": {"static": {"r²SCAN": 1.79, "r²SCAN+rVV10": 1.82, "PBEsol": 1.76, "RPBE": 1.6}, "with zero-point energies": {"r²SCAN": 1.75, "r²SCAN+rVV10": 1.78, "PBEsol": 1.72, "RPBE": 1.56}}, "agreement": "r²SCAN, r²SCAN+rVV10, PBEsol and RPBE put the lowest static barrier from 1.60 to 1.82 eV, a spread of 12% of r²SCAN's value.", "diffusivity": {"log₁₀ D, with D in m²/s": {"100 °C": {"r²SCAN": -30.2, "r²SCAN+rVV10": -30.6, "PBEsol": -29.8, "RPBE": -27.6}, "400 °C": {"r²SCAN": -19.5, "r²SCAN+rVV10": -19.7, "PBEsol": -19.3, "RPBE": -18.1}, "800 °C": {"r²SCAN": -14.5, "r²SCAN+rVV10": -14.6, "PBEsol": -14.4, "RPBE": -13.6}}, "activation energy at 400 °C, eV": {"r²SCAN": 1.78, "r²SCAN+rVV10": 1.81, "PBEsol": 1.76, "RPBE": 1.59}, "log₁₀ D₀ at 400 °C, with D₀ in m²/s": {"r²SCAN": -6.2, "r²SCAN+rVV10": -6.2, "PBEsol": -6.2, "RPBE": -6.2}}, "log₁₀ of the permeability, in atoms m⁻¹ s⁻¹": {"under N₂": {"100 °C": {"r²SCAN": -32.7, "r²SCAN+rVV10": -32.4, "PBEsol": -32.7, "RPBE": -34.3}, "400 °C": {"r²SCAN": -10.0, "r²SCAN+rVV10": -9.9, "PBEsol": -10.0, "RPBE": -10.9}, "800 °C": {"r²SCAN": 0.6, "r²SCAN+rVV10": 0.7, "PBEsol": 0.6, "RPBE": 0.0}}, "under NH₃ and H₂": {"100 °C": {"r²SCAN": -36.0, "r²SCAN+rVV10": -35.7, "PBEsol": -39.2, "RPBE": -35.4}, "400 °C": {"r²SCAN": -9.3, "r²SCAN+rVV10": -9.1, "PBEsol": -11.1, "RPBE": -9.0}, "800 °C": {"r²SCAN": 3.3, "r²SCAN+rVV10": 3.4, "PBEsol": 2.2, "RPBE": 3.5}}}}, "the lowest form, in r²SCAN": {"form": "The guest lies 1.71 Å from the nearest site, which is one of Pt.", "guest's nearest atoms' distances, Å": {"Pt": [1.92, 1.92, 1.92, 1.92]}, "guest's Bader charge, e": -0.67, "guest's Bader volume, Å³": 7.0, "quanta of the guest's vibrations, meV": [83, 83, 83], "relaxation volume, Å³": 11.9, "strain energy of the fixed cell, eV": 0.07, "atoms around the guest (x y z from it, Å)": "Pt -1.11 -1.11 1.11; Pt 1.11 -1.11 -1.11; Pt -1.11 1.11 -1.11; Pt 1.11 1.11 1.11; Pt -0.99 -2.97 -0.99; Pt 0.99 -2.97 0.99; Pt -2.97 -0.99 -0.99; Pt -0.99 -0.99 -2.97; Pt 0.99 -0.99 2.97; Pt 2.97 -0.99 0.99; Pt -2.97 0.99 0.99; Pt -0.99 0.99 2.97; Pt 0.99 0.99 -2.97; Pt 2.97 0.99 -0.99; Pt -0.99 2.97 0.99; Pt 0.99 2.97 -0.99"}, "the highest saddle for travel in all three dimensions, in r²SCAN": {"on a hop in which": "the guest moves 1.26 Å", "form": "The guest lies 1.53 Å from the nearest site, which is one of Pt.", "guest's nearest atoms' distances, Å": {"Pt": [1.88, 1.88, 1.94, 2.26]}, "guest's Bader charge, e": -0.67, "guest's Bader volume, Å³": 7.1, "quanta of the guest's vibrations across the path, meV": [76, 94], "relaxation volume, Å³": 13.6, "strain energy of the fixed cell, eV": 0.09, "atoms around the guest (x y z from it, Å)": "Pt -0.72 -1.70 0.39; Pt 1.70 0.72 0.39; Pt -0.73 0.73 -1.64; Pt -0.61 0.61 2.09; Pt 1.40 -1.40 -1.66; Pt -2.72 0.63 0.31; Pt -0.63 2.72 0.31; Pt 1.39 -1.39 2.28; Pt -2.58 -1.38 -1.63; Pt 1.38 2.58 -1.63"}, "path": {"about": "These hops can be repeated without end, with any steps between forms that differ by under 0.35 Å, which are taken to have no barrier and aren't listed. Energies here are r²SCAN's with the quicker settings, which can be 0.1 eV or more off, over form A, which is the lowest. A form with no energy wasn't fully relaxed in DFT, and its shape may be a learned potential's.", "forms": {"A": {"energy, eV": 0.0, "form": "The guest lies 1.71 Å from the nearest site, which is one of Pt.", "guest's nearest atoms' distances, Å": {"Pt": [1.92, 1.92, 1.92, 1.92]}}, "B": {"energy, eV": null, "form": "The guest lies 1.6 Å from the nearest site, which is one of Pt.", "guest's nearest atoms' distances, Å": {"Pt": [1.9, 1.9, 2.0, 2.0]}}}, "hops": [{"from": "A", "to": "B", "in which": "the guest moves 1.26 Å", "top, eV": 1.84}, {"from": "B", "to": "A", "in which": "the guest moves 1.26 Å", "top, eV": 1.84}]}, "run_times": ["a perfect crystal, relaxed in r²SCAN in VASP, 3 runs (1 atoms): 50 to 105 s each on 32 vCPUs (AMD EPYC).", "a perfect crystal, relaxed in PBEsol in VASP, 2 runs (1 atoms): 38 to 56 s each on 32 vCPUs (AMD EPYC).", "a perfect crystal, relaxed in RPBE in VASP, 2 runs (1 atoms): 44 to 72 s each on 32 vCPUs (AMD EPYC).", "a perfect crystal, relaxed in r²SCAN+rVV10 in VASP, 2 runs (1 atoms): 81 to 87 s each on 32 vCPUs (AMD EPYC).", "a reference gas, relaxed in r²SCAN in VASP, with its vibrations, 3 runs (2 to 4 atoms): 197 to 542 s each on 16 vCPUs (AMD EPYC).", "a reference gas, relaxed in PBEsol in VASP, with its vibrations, 3 runs (2 to 4 atoms): 131 to 211 s each on 16 vCPUs (AMD EPYC).", "a reference gas, relaxed in RPBE in VASP, with its vibrations, 3 runs (2 to 4 atoms): 90 to 210 s each on 16 vCPUs (AMD EPYC).", "a reference gas, relaxed in r²SCAN+rVV10 in VASP, with its vibrations, 3 runs (2 to 4 atoms): 550 to 1,448 s each on 16 vCPUs (AMD EPYC).", "single points in r²SCAN and r²SCAN+rVV10 in VASP, with Bader charges by critic2, and r²SCAN's levels on the fine mesh, 3 runs (108 to 109 atoms): 2,286 to 4,179 s each on 32 vCPUs (AMD EPYC, Intel Xeon).", "a PBEsol single point in VASP, on the coarse mesh, 3 runs (108 to 109 atoms): 823 to 1,013 s each on 16 vCPUs (AMD EPYC, Intel Xeon).", "a RPBE single point in VASP, on the coarse mesh, 3 runs (108 to 109 atoms): 819 to 995 s each on 16 vCPUs (AMD EPYC).", "a search for forms and paths with the learned potential PET-OMat-S 1.0, which only proposes structures (109 atoms): 810 s on 8 vCPUs (AMD EPYC).", "a search for forms and paths with the learned potential PET-MAD-S 1.6, which only proposes structures (109 atoms): 1,140 s on 8 vCPUs (AMD EPYC).", "the choice of the next runs, with any further paths from the learned potential PET-OMat-S 1.0, 4 runs: 1 to 328 s each on 4 vCPUs (AMD EPYC, Intel Xeon).", "a r²SCAN single point in VASP, to screen a proposed structure, 5 runs (109 atoms): 675 to 1,517 s each on 16 vCPUs (AMD EPYC, Intel Xeon).", "a r²SCAN relaxation in VASP, with the guest's force constants (109 atoms): 2,422 s on 32 vCPUs (Intel Xeon).", "a r²SCAN search for a saddle in VASP, with the guest's force constants and a descent to its ends (109 atoms): 8,630 s on 32 vCPUs (AMD EPYC).", "PBEsol single points in VASP, with and without spin, 2 runs (109 atoms): 1,774 to 2,081 s each on 16 vCPUs (AMD EPYC, Intel Xeon)."]}